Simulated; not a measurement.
{"series": "Reactions with CH3CH(CH3)OH in the gas: protolysis, by its H–CH3CH(CH3)O, at a precursor's Br", "what_changes": "the precursor, which may be a fragment of one or the product of its earlier exchanges, and may never have been made", "about": "These values are gathered from the members' own records, and the series may have further members that aren't given here. A pair of members is compared in the methods that have both. The methods disagree on it if two put it in opposite orders, each by more than any stated margin, and it's otherwise too close to tell if one is within that margin. Signs are counted likewise. A percentage is null where the mean size is within the margin. Agreement between methods doesn't show that they're right.", "quantities": [{"quantity": "the reaction's enthalpy at 298 K, in kJ/mol", "methods_and_checks": ["Single points in def2-TZVPD in PySCF, on ωB97X-D3(BJ) structures (or in a few cases ωB97X-V's) that the learned potential OrbMol-v2 proposed, with harmonic thermal terms. Each is one reaction of free molecules in the gas, which was listed by rule, and the pair may react faster in another way. Against measurements on small molecules, ωB97M-V missed three of our five marks. Its reaction enthalpies are off by 7 kJ/mol on average (8%) in 27 cases with no transition metal, which passed, and by 20 (24%) in 14 with one, which missed. Its 16 rates of abstraction are off threefold on average, which passed. Its 12 other rates are off twentyfold, and their changes between like cases by 106%, which missed. The worst are its only two of transition metals: Ti(NMe2)4 with NH3 is ten million times too slow, for no known reason, and Fe(CO)4 with H2, which changes spin, 20,000 times too fast. Its 20 activation energies are off by 7 kJ/mol (42%), which missed. In that order CCSD(T), which lacks that Ti case, is off by 6%, 16%, elevenfold, eightfold and 21%. Four more cases have no calculated rate. Nearly all the rates are of silanes and germanes, and none is of Mo, W, Ru, Rh or Ir, nor of an exchange between centres, a silylation, an addition to an oxo or a transfer of O."], "members": [{"member": "BBr3 + CH3CH(CH3)OH → BBr2OCH(CH3)2 + HBr", "ωB97M-V": -87.2, "PW6B95-D3(BJ)": -83.2, "PBE0-D3(BJ)": -78.5, "r²SCAN-D4": -82.3}, {"member": "MoBr4 + CH3CH(CH3)OH → Mo(CH3CH(CH3)O)Br3 + HBr (MoBr4 as a triplet) (Mo(CH3CH(CH3)O)Br3 as a triplet)", "ωB97M-V": 3.7, "PW6B95-D3(BJ)": 13.7, "PBE0-D3(BJ)": 14.3, "r²SCAN-D4": 10.8}, {"member": "MoO2Br2 + CH3CH(CH3)OH → MoO2(CH3CH(CH3)O)Br + HBr", "ωB97M-V": -2.7, "PW6B95-D3(BJ)": 2.4, "PBE0-D3(BJ)": 3.4, "r²SCAN-D4": -2.3}, {"member": "NbBr5 + CH3CH(CH3)OH → Nb(CH3CH(CH3)O)Br4 + HBr", "note": "Its own record has doubts.", "ωB97M-V": -55.0, "PW6B95-D3(BJ)": -40.3, "PBE0-D3(BJ)": -41.1, "r²SCAN-D4": -46.5}, {"member": "ScBr3 + CH3CH(CH3)OH → Sc(CH3CH(CH3)O)Br2 + HBr", "note": "Its own record has doubts.", "ωB97M-V": 2.5, "PW6B95-D3(BJ)": 6.7, "PBE0-D3(BJ)": 8.5, "r²SCAN-D4": 6.1}, {"member": "SiBr4 + CH3CH(CH3)OH → SiBr3OCH(CH3)2 + HBr", "note": "Its own record has doubts.", "ωB97M-V": -41.3, "PW6B95-D3(BJ)": -36.1, "PBE0-D3(BJ)": -31.7, "r²SCAN-D4": -39.5}, {"member": "TaBr5 + CH3CH(CH3)OH → Ta(CH3CH(CH3)O)Br4 + HBr", "note": "Its own record has doubts.", "ωB97M-V": -54.4, "PW6B95-D3(BJ)": -42.3, "PBE0-D3(BJ)": -42.0, "r²SCAN-D4": -47.7}, {"member": "TiBr4 + CH3CH(CH3)OH → Ti(CH3CH(CH3)O)Br3 + HBr", "ωB97M-V": -33.0, "PW6B95-D3(BJ)": -23.2, "PBE0-D3(BJ)": -23.7, "r²SCAN-D4": -25.1}, {"member": "WBr5 + CH3CH(CH3)OH → W(CH3CH(CH3)O)Br4 + HBr", "note": "Its own record has doubts.", "ωB97M-V": -64.4, "PW6B95-D3(BJ)": -48.6, "PBE0-D3(BJ)": -48.5, "r²SCAN-D4": -53.6}], "agreement": {"margin": 4.0, "all methods": {"on_each_member's_sign": {"agree": 6, "disagree": 0, "too_close_to_tell": 3}, "on_each_pair's_order": {"agree": 34, "disagree": 0, "too_close_to_tell": 2}}, "PW6B95-D3(BJ) against ωB97M-V": {"on_each_member's_sign": {"agree": 6, "disagree": 0, "too_close_to_tell": 3}, "on_each_pair's_order": {"agree": 34, "disagree": 0, "too_close_to_tell": 2}, "mean_difference": 8.99, "mean_absolute_difference_as_percent_of_the_mean_size": 23.5, "mean_absolute_difference_in_changes_between_members_as_percent_of_their_mean_size": 14.1}, "PBE0-D3(BJ) against ωB97M-V": {"on_each_member's_sign": {"agree": 6, "disagree": 0, "too_close_to_tell": 3}, "on_each_pair's_order": {"agree": 34, "disagree": 0, "too_close_to_tell": 2}, "mean_difference": 10.3, "mean_absolute_difference_as_percent_of_the_mean_size": 26.9, "mean_absolute_difference_in_changes_between_members_as_percent_of_their_mean_size": 10.4}, "r²SCAN-D4 against ωB97M-V": {"on_each_member's_sign": {"agree": 6, "disagree": 0, "too_close_to_tell": 3}, "on_each_pair's_order": {"agree": 34, "disagree": 0, "too_close_to_tell": 2}, "mean_difference": 5.74, "mean_absolute_difference_as_percent_of_the_mean_size": 15.0, "mean_absolute_difference_in_changes_between_members_as_percent_of_their_mean_size": 10.5}}}, {"quantity": "the enthalpy of the fastest path's highest saddle over the free reactants at 298 K, in kJ/mol", "methods_and_checks": ["Single points in def2-TZVPD in PySCF, on ωB97X-D3(BJ) structures (or in a few cases ωB97X-V's) that the learned potential OrbMol-v2 proposed, with harmonic thermal terms. Each is one reaction of free molecules in the gas, which was listed by rule, and the pair may react faster in another way. Against measurements on small molecules, ωB97M-V missed three of our five marks. Its reaction enthalpies are off by 7 kJ/mol on average (8%) in 27 cases with no transition metal, which passed, and by 20 (24%) in 14 with one, which missed. Its 16 rates of abstraction are off threefold on average, which passed. Its 12 other rates are off twentyfold, and their changes between like cases by 106%, which missed. The worst are its only two of transition metals: Ti(NMe2)4 with NH3 is ten million times too slow, for no known reason, and Fe(CO)4 with H2, which changes spin, 20,000 times too fast. Its 20 activation energies are off by 7 kJ/mol (42%), which missed. In that order CCSD(T), which lacks that Ti case, is off by 6%, 16%, elevenfold, eightfold and 21%. Four more cases have no calculated rate. Nearly all the rates are of silanes and germanes, and none is of Mo, W, Ru, Rh or Ir, nor of an exchange between centres, a silylation, an addition to an oxo or a transfer of O."], "members": [{"member": "BBr3 + CH3CH(CH3)OH → BBr2OCH(CH3)2 + HBr", "ωB97M-V": -1.8, "PW6B95-D3(BJ)": 3.2, "PBE0-D3(BJ)": -6.5, "r²SCAN-D4": -11.3}, {"member": "MoBr4 + CH3CH(CH3)OH → Mo(CH3CH(CH3)O)Br3 + HBr (MoBr4 as a triplet) (Mo(CH3CH(CH3)O)Br3 as a triplet)", "ωB97M-V": -5.2, "PW6B95-D3(BJ)": 3.9, "PBE0-D3(BJ)": -4.3, "r²SCAN-D4": -6.4}, {"member": "MoO2Br2 + CH3CH(CH3)OH → MoO2(CH3CH(CH3)O)Br + HBr", "ωB97M-V": 22.6, "PW6B95-D3(BJ)": 27.4, "PBE0-D3(BJ)": 18.8, "r²SCAN-D4": 11.1}, {"member": "NbBr5 + CH3CH(CH3)OH → Nb(CH3CH(CH3)O)Br4 + HBr", "note": "Its own record has doubts.", "ωB97M-V": -12.0, "PW6B95-D3(BJ)": -7.3, "PBE0-D3(BJ)": -11.5, "r²SCAN-D4": -19.0}, {"member": "SiBr4 + CH3CH(CH3)OH → SiBr3OCH(CH3)2 + HBr", "note": "Its own record has doubts.", "ωB97M-V": 43.3, "PW6B95-D3(BJ)": 45.4, "PBE0-D3(BJ)": 41.7, "r²SCAN-D4": 39.7}, {"member": "TaBr5 + CH3CH(CH3)OH → Ta(CH3CH(CH3)O)Br4 + HBr", "note": "Its own record has doubts.", "ωB97M-V": -21.1, "PW6B95-D3(BJ)": -14.5, "PBE0-D3(BJ)": -18.2, "r²SCAN-D4": -24.4}, {"member": "TiBr4 + CH3CH(CH3)OH → Ti(CH3CH(CH3)O)Br3 + HBr", "ωB97M-V": 10.8, "PW6B95-D3(BJ)": 13.3, "PBE0-D3(BJ)": 5.1, "r²SCAN-D4": 1.3}, {"member": "WBr5 + CH3CH(CH3)OH → W(CH3CH(CH3)O)Br4 + HBr", "note": "Its own record has doubts.", "ωB97M-V": -18.0, "PW6B95-D3(BJ)": -11.6, "PBE0-D3(BJ)": -16.6, "r²SCAN-D4": -23.6}], "agreement": {"margin": 4.0, "all methods": {"on_each_member's_sign": {"agree": 5, "disagree": 0, "too_close_to_tell": 3}, "on_each_pair's_order": {"agree": 26, "disagree": 0, "too_close_to_tell": 2}}, "PW6B95-D3(BJ) against ωB97M-V": {"on_each_member's_sign": {"agree": 6, "disagree": 0, "too_close_to_tell": 2}, "on_each_pair's_order": {"agree": 26, "disagree": 0, "too_close_to_tell": 2}, "mean_difference": 5.15, "mean_absolute_difference_as_percent_of_the_mean_size": 30.6, "mean_absolute_difference_in_changes_between_members_as_percent_of_their_mean_size": 10.3}, "PBE0-D3(BJ) against ωB97M-V": {"on_each_member's_sign": {"agree": 7, "disagree": 0, "too_close_to_tell": 1}, "on_each_pair's_order": {"agree": 26, "disagree": 0, "too_close_to_tell": 2}, "mean_difference": -1.26, "mean_absolute_difference_as_percent_of_the_mean_size": 15.9, "mean_absolute_difference_in_changes_between_members_as_percent_of_their_mean_size": 14.7}, "r²SCAN-D4 against ωB97M-V": {"on_each_member's_sign": {"agree": 6, "disagree": 0, "too_close_to_tell": 2}, "on_each_pair's_order": {"agree": 26, "disagree": 0, "too_close_to_tell": 2}, "mean_difference": -6.4, "mean_absolute_difference_as_percent_of_the_mean_size": 38.0, "mean_absolute_difference_in_changes_between_members_as_percent_of_their_mean_size": 16.8}}}]}